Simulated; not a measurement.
{"property": "how strain changes a point defect's energies", "host": "4H-SiC", "formula": "SiC", "defect": "F on a site of C", "symbol": "F_C", "method": "Plane-wave PAW DFT, in a supercell of 400 sites with one k-point at Γ, Gaussian smearing of 0.01 eV and no symmetry, at 0 K and without vibrations, dispersion or spin–orbit coupling. Each charge starts from its own lowest site, structure and spin, which a search of many sites, rebonded shapes and random moves had found in r²SCAN and HSE06, without strain and with an older build. HSE06 relaxed the atoms to 0.005 eV/Å without strain, and to 0.01 at each strain of the series. DD-r²SCAN and r²SCAN each moved the atoms again, without strain. Each method has its own lattice and elastic constants, and its cutoff's middle is 510 eV in HSE06, 570 eV in DD-r²SCAN and 570 eV in r²SCAN. DD-r²SCAN is a dielectric-dependent global hybrid on r²SCAN, whose 15.1% of exact exchange is the inverse of r²SCAN's optical permittivity. G₀W₀ gives only the slope of the host's gap, on r²SCAN's orbitals and lattice and among 6×6×2 k-points. Each relaxed cell was searched for lower electronic states, with an open shell's net spin held. A strained one starts from the unstrained structure and magnetic order, so another form may come lower under strain. Dipoles come from the stress less the perfect supercell's, averaged over the defect's own symmetry. Charged formation energies have Kumagai and Oba's correction, with r²SCAN's static permittivity and its slope in the strain. Their dipoles take the band edge's own slope, in place of the program's estimated offset.", "known_error": "Against measurements, and as a share of their mean size, HSE06 missed the volumes of 12 dopants in Si, Ge, GaAs and diamond by 20% on average, the pressure shifts of 16 levels in Si, Ge, GaAs and InP by 19%, and the traceless dipoles of 6 defects in Si and diamond by 26%, with every clear sign right. Most of those levels' shifts are largely the band's own. No other host was checked, and so no oxide or nitride.", "definitions": "Strain and stress are positive in tension. The conventional cell's a lies along x and its b in the plane of x and y, and tensors are listed as xx, yy, zz, yz, xz and xy. The elastic dipole is minus the formation energy's slope in the strain, with the atoms' chemical potentials fixed. The relaxation volume is that energy's slope in the pressure, where 1 Å³ is 6.24 meV/GPa. It's the crystal's change of volume at a fixed number of sites. An atom's listed neighbours are only its nearest, and may leave out bonds that are over about a tenth longer. A charged defect's values depend on where its electrons go, and have the Fermi level tied to the valence band's top unless they name the conduction band. Where a strain splits either edge, dipoles and slopes take its mean, while the series takes the highest valence state and the lowest conduction one. Under biaxial strain the crystal is a film on the named plane with a free face, and under uniaxial stress a bar along the named direction with free sides, both by linear elasticity. Slopes are for the printed orientation under each equivalent plane or direction. The series takes at each sign the one that lowers the energy most, as if the defect could turn. Each charge is oriented and turned by itself, so the difference of two charges' printed slopes needn't be a level's. The values hold only for the printed form and its copies under the host's symmetry. Any form on an unlike site or along an unlike bond (basal instead of along c, or the reverse) wasn't strained, though it can lie close in energy and have slopes of the other sign.", "notes": ["By the search it can also take the charge -1, at which it wasn't strained.", "At a biaxial strain of -2% in HSE06, the charge 0 may have changed its form, as an atom moved 0.46 Å and its energy is 106 meV lower than the stresses account for."], "host_crystal": {"space_group": "P6_3mc", "a_b_c_Å": {"HSE06": [3.073, 3.073, 10.056], "DD-r²SCAN": [3.069, 3.069, 10.048], "r²SCAN": [3.078, 3.078, 10.077]}, "volume_per_atom_Å3": {"HSE06": 10.28, "DD-r²SCAN": 10.25, "r²SCAN": 10.33}, "bulk_modulus_GPa": {"HSE06": 232, "DD-r²SCAN": 235, "r²SCAN": 227}, "elastic_constants_in_HSE06_GPa": {"C11": 528, "C12": 115, "C13": 57, "C33": 577, "C44": 171, "C66": 207}, "band_gap_eV": {"HSE06": 3.15, "DD-r²SCAN": 3.51, "r²SCAN": 2.61}, "gap_under_pressure_meV_per_GPa": {"HSE06": 2.3, "DD-r²SCAN": 3.0, "r²SCAN": 2.3, "G₀W₀": 4.4}, "dipole_to_add_per_unit_charge_for_the_conduction_band_in_HSE06_eV": [-2.6, -2.6, 6.8, 0.0, 0.0, 0.0]}, "states": [{"charge": 3, "net_spin_μB": 0, "structure_in_HSE06": {"point_group_within_0.1_Å": "m", "in_words": "One F has 1 Si at 1.87 Å, and lies 0.22 Å from a site of C, which in the perfect crystal has 4 neighbours at a mean 1.88 Å. The host's other largest moves are Si by 0.37 Å, Si by 0.35 Å and Si by 0.35 Å.", "nearest_atoms_Å": ["F 0.00 0.00 0.00", "Si -1.53 0.88 0.61", "Si 0.17 -2.20 0.67", "Si 1.99 0.96 0.67", "Si 0.17 -0.10 -2.33"]}, "Bader_charges_and_volumes_in_HSE06": "F -0.93 e and 11.7 Å³; the perfect host's C -2.87 e and 16.3 Å³; the perfect host's Si +2.87 e and 4.3 Å³", "elastic_dipole_eV": {"HSE06": [10.7, 11.8, -1.6, -0.4, 0.7, 0.9], "DD-r²SCAN": [10.6, 11.7, -1.6, -0.4, 0.7, 1.0], "r²SCAN": [11.1, 12.2, -1.3, -0.4, 0.7, 0.9]}, "relaxation_volume_Å3": {"HSE06": 4.8, "DD-r²SCAN": 4.7, "r²SCAN": 5.1}, "relaxation_volume_with_the_Fermi_level_at_the_conduction_band_Å3": {"HSE06": 5.8, "DD-r²SCAN": 6.1, "r²SCAN": 6.2}, "slopes_of_the_formation_energy": {"meV_per_%_of_biaxial_strain": {"(0 0 1)": {"HSE06": -228, "DD-r²SCAN": -226, "r²SCAN": -236}}, "meV_per_%_of_strain_under_uniaxial_stress": {"[1 0 0], [0 1 0]": {"HSE06": -84, "DD-r²SCAN": -83, "r²SCAN": -88}, "[1 1 0]": {"HSE06": -103, "DD-r²SCAN": -104, "r²SCAN": -107}}}}, {"charge": 1, "net_spin_μB": 0, "structure_in_HSE06": {"point_group_within_0.1_Å": "m", "in_words": "One F lies between the sites, with 2 Si at 1.79 Å. A site of C, which in the perfect crystal has 4 neighbours at a mean 1.88 Å, is empty, with 2 Si at 1.92 Å and 2 Si at 2.14 to 2.21 Å from its middle. The host's other largest moves are Si by 0.33 Å.", "nearest_atoms_Å": ["F -0.30 0.17 -0.26", "Si 0.22 -0.13 -1.95", "Si -1.47 0.85 0.91", "Si 1.90 0.58 0.99", "Si 0.45 -1.94 0.99"]}, "Bader_charges_and_volumes_in_HSE06": "F -1.01 e and 10.0 Å³", "elastic_dipole_eV": {"HSE06": [10.6, 0.7, 7.9, -2.4, 4.2, -8.6], "DD-r²SCAN": [11.0, 0.6, 7.9, -2.6, 4.4, -9.0], "r²SCAN": [11.0, 1.4, 8.2, -2.4, 4.2, -8.3]}, "relaxation_volume_Å3": {"HSE06": 4.4, "DD-r²SCAN": 4.4, "r²SCAN": 4.8}, "relaxation_volume_with_the_Fermi_level_at_the_conduction_band_Å3": {"HSE06": 4.8, "DD-r²SCAN": 4.9, "r²SCAN": 5.2}, "slopes_of_the_formation_energy": {"meV_per_%_of_biaxial_strain": {"(0 0 1)": {"HSE06": -97, "DD-r²SCAN": -101, "r²SCAN": -109}}, "meV_per_%_of_strain_under_uniaxial_stress": {"[1 0 0], [0 1 0]": {"HSE06": -99, "DD-r²SCAN": -103, "r²SCAN": -101}, "[1 1 0]": {"HSE06": 81, "DD-r²SCAN": 84, "r²SCAN": 71}}}}, {"charge": 0, "net_spin_μB": 1, "structure_in_HSE06": {"point_group_within_0.04_Å": "m", "in_words": "One F has 1 Si at 1.65 Å, and lies 0.83 Å from a site of C, which in the perfect crystal has 4 neighbours at a mean 1.88 Å. The host's other largest moves are Si by 0.54 Å and Si by 0.33 Å. The largest moments, in μB, are 0.28 on Si.", "nearest_atoms_Å": ["F 0.00 0.00 0.00", "Si 0.40 -0.23 -1.58", "Si -1.51 0.87 1.40"]}, "Bader_charges_and_volumes_in_HSE06": "F -0.97 e and 10.2 Å³", "elastic_dipole_eV": {"HSE06": [8.6, -1.3, 18.9, -1.5, 2.6, -8.6], "DD-r²SCAN": [9.0, -1.3, 19.7, -1.6, 2.7, -9.0], "r²SCAN": [8.9, -0.8, 19.2, -1.5, 2.5, -8.4]}, "relaxation_volume_Å3": {"HSE06": 6.1, "DD-r²SCAN": 6.3, "r²SCAN": 6.5}, "slopes_of_the_formation_energy": {"meV_per_%_of_biaxial_strain": {"(0 0 1)": {"HSE06": -36, "DD-r²SCAN": -41, "r²SCAN": -47}}, "meV_per_%_of_strain_under_uniaxial_stress": {"[1 0 0], [0 1 0]": {"HSE06": -74, "DD-r²SCAN": -78, "r²SCAN": -77}, "[1 1 0]": {"HSE06": 106, "DD-r²SCAN": 108, "r²SCAN": 97}}}}], "levels": [{"transition": "(+3/+1)", "notes": ["These charges' lowest forms are different centres, on unlike sites. So this level and its shifts hold only if the defect can move from one to the other."], "above_the_valence_band_eV": {"HSE06": 1.06, "DD-r²SCAN": 1.18, "r²SCAN": 0.66}, "growth_of_its_distance_from_the_valence_band_meV_per_GPa": {"HSE06": -1, "DD-r²SCAN": -1, "r²SCAN": -1}, "growth_of_its_distance_from_the_conduction_band_meV_per_GPa": {"HSE06": 3, "DD-r²SCAN": 4, "r²SCAN": 3}}, {"transition": "(+1/0)", "above_the_valence_band_eV": {"HSE06": 2.89, "DD-r²SCAN": 3.01, "r²SCAN": 2.41}, "growth_of_its_distance_from_the_valence_band_meV_per_GPa": {"HSE06": 10, "DD-r²SCAN": 11, "r²SCAN": 10}, "growth_of_its_distance_from_the_conduction_band_meV_per_GPa": {"HSE06": -8, "DD-r²SCAN": -8, "r²SCAN": -8}}], "agreement_of_the_methods": "Each of the defect's volumes and slopes has 3 methods. Of the 16 that aren't close to zero, they agree on every sign, and their range is a median 7% of the largest size. They agree on the order of the charges' volumes.", "series_in_HSE06": {"hydrostatic_pressure": {"volume_change_%": [-1.5, 0.0, 1.5], "pressure_GPa": [3.6, 0.0, -3.38], "band_gap_eV": [3.153, 3.146, 3.138], "charge_+3": {"change_in_formation_energy_meV": [104, 0, -107], "the_same_at_the_conduction_band_meV": [125, 0, -131], "mean_distance_from_F_to_its_1_nearest_Si_Å": [1.896, 1.867, 1.843]}, "charge_+1": {"change_in_formation_energy_meV": [95, 0, -97], "the_same_at_the_conduction_band_meV": [102, 0, -105], "mean_distance_from_F_to_its_2_nearest_Si_Å": [1.78, 1.787, 1.794]}, "charge_0": {"change_in_formation_energy_meV": [130, 0, -135], "mean_distance_from_F_to_its_1_nearest_Si_Å": [1.651, 1.648, 1.645]}, "(+3/+1)_between_different_centres_above_the_valence_band_eV": [1.053, 1.058, 1.063], "(+1/0)_above_the_valence_band_eV": [2.923, 2.888, 2.851]}, "biaxial_strain_on_(0 0 1)": {"strain_%": [-2.0, -1.0, 0.0, 1.0, 2.0], "stress_GPa": [-13.7, -6.58, 0.0, 6.06, 11.62], "volume_change_per_unit_strain": 1.8, "band_gap_eV": [2.986, 3.073, 3.146, 3.145, 3.042], "rise_of_the_valence_top_beyond_its_mean_slope_meV": [13, 3, 0, 64, 161], "charge_+3": {"change_in_formation_energy_meV": [452, 228, 0, -54, -29], "the_same_at_the_conduction_band_meV": [-29, 9, 0, -57, -341], "mean_distance_from_F_to_its_1_nearest_Si_Å": [2.054, 1.912, 1.867, 1.847, 1.847]}, "charge_+1": {"change_in_formation_energy_meV": [119, 81, 0, -54, -111], "the_same_at_the_conduction_band_meV": [-41, 8, 0, -55, -215], "mean_distance_from_F_to_its_2_nearest_Si_Å": [1.793, 1.786, 1.787, 1.792, 1.799]}, "charge_0": {"change_in_formation_energy_meV": [-179, 13, 0, -57, -154], "mean_distance_from_F_to_its_1_nearest_Si_Å": [1.606, 1.638, 1.648, 1.657, 1.666]}, "(+3/+1)_between_different_centres_above_the_valence_band_eV": [0.892, 0.984, 1.058, 1.057, 1.017], "(+1/0)_above_the_valence_band_eV": [2.589, 2.82, 2.888, 2.885, 2.845]}, "uniaxial_stress_along_[1 0 0]_unless_another_is_named": {"strain_%": [-1.0, 0.0, 1.0], "stress_GPa": [-5.12, 0.0, 4.87], "volume_change_per_unit_strain": 0.71, "band_gap_eV": [3.04, 3.146, 3.069], "rise_of_the_valence_top_beyond_its_mean_slope_meV": [55, 0, 50], "charge_+3": {"direction": ["[1 0 0]", null, "[1 1 0]"], "change_in_formation_energy_meV": [238, 0, 38], "the_same_at_the_conduction_band_meV": [-80, 0, -193], "mean_distance_from_F_to_its_1_nearest_Si_Å": [1.909, 1.867, 1.849]}, "charge_+1": {"direction": ["[1 1 0]", null, "[1 0 0]"], "change_in_formation_energy_meV": [-38, 0, -56], "the_same_at_the_conduction_band_meV": [-144, 0, -133], "mean_distance_from_F_to_its_2_nearest_Si_Å": [1.788, 1.787, 1.79]}, "charge_0": {"direction": ["[1 1 0]", null, "[1 0 0]"], "change_in_formation_energy_meV": [-117, 0, -82], "mean_distance_from_F_to_its_1_nearest_Si_Å": [1.647, 1.648, 1.652]}, "(+3/+1)_between_different_centres_above_the_valence_band_eV": [0.92, 1.058, 1.011], "(+1/0)_above_the_valence_band_eV": [2.809, 2.888, 2.862]}}, "run_times": ["HSE06 relaxation and search for lower states of the perfect supercell, in the DFT code (400 atoms): 40 s on one H200.", "HSE06 relaxation and search for lower states, in the DFT code, 4 runs (400 atoms): 43 to 50 s each on one H200.", "HSE06 relaxations and searches for lower states under strain of the perfect supercell, in the DFT code, 2 runs (400 atoms): 72 to 78 s each on one H200.", "HSE06 relaxations and searches for lower states under strain of the perfect supercell, in the DFT code, 2 runs (400 atoms): 73 to 140 s each on one H100.", "HSE06 relaxations and searches for lower states under strain, in the DFT code (400 atoms): 305 s on one H100.", "HSE06 relaxations and searches for lower states under strain, in the DFT code, 2 runs (400 atoms): 307 to 322 s each on one H200.", "DD-r²SCAN relaxation and search for lower states of the perfect supercell, in the DFT code (400 atoms): 55 s on one H200.", "DD-r²SCAN relaxation and search for lower states, in the DFT code (400 atoms): 70 s on one H100.", "DD-r²SCAN relaxation and search for lower states, in the DFT code, 2 runs (400 atoms): 53 to 55 s each on one H200.", "r²SCAN relaxation and search for lower states of the perfect supercell, in the DFT code (400 atoms): 135 s on 16 vCPUs (AMD EPYC).", "r²SCAN relaxation and search for lower states, in the DFT code, 3 runs (400 atoms): 110 to 200 s each on 16 vCPUs (AMD EPYC)."]}